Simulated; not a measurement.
{"series": "Selective deposition: Mo(PhEt)₂ [bis(ethylbenzene)molybdenum] on a layer of each inhibitor on bare TiN(100)", "what_changes": "the inhibitor", "about": "These values are gathered from the members' own records, and the series may have further members that aren't given here. A pair of members is compared in the methods that have both. The methods disagree on it if two put it in opposite orders, each by more than any stated margin, and it's otherwise too close to tell if one is within that margin. Signs are counted likewise. A percentage is null where the mean size is within the margin. Agreement between methods doesn't show that they're right.", "quantities": [{"quantity": "the whole precursor's adsorption energy on the full layer, in eV", "methods_and_checks": ["Plane-wave PAW DFT on slabs in the DFT code. Learned potentials proposed the structures, r²SCAN+rVV10 converged them, and any other method is a single point on those. Energies have no zero-point terms. Each member has the fastest of its searched reactions, by transition-state theory at 250 °C and 10 Pa, so the sort can change along the series. A product can fall back until its by-product leaves, or until a further step uses it up, which is assumed to take a second. An H atom that splits off an arriving molecule on a metal is assumed not to return. The layer is one packing in a small periodic cell, on an ideal slab, and a missing molecule repeats in every cell. A real layer has a range of gaps, and boundaries and dirt, and can spread aside to make room. A co-reactant can also change it, as by hydrolysing a silane's remaining ligands. So these numbers don't say whether a real film grows. No barrier in a layer has been checked against a measurement. Forty cases on layers were searched again, from another seed and with twice the effort. In r²SCAN+rVV10, 76 bound states moved by 0.06 eV on average (5% of the binding), and three were lower by 0.2 to 0.9 eV. 126 reactions' tops moved by 0.15 eV (13% of their mean distance from the gas's level): 12 were lower by 0.2 to 1.3 eV, and 14 higher by 0.2 to 1.0. So the fastest rate at 250 °C moved over a hundredfold on 17 of 75 faces. Both searches share their potentials and their rules for sites, and can miss the same path. These are calculated steps on ideal slabs, and no forecast of whether or where a film grows, even where the methods agree. A rule that we built on such steps called 22 of 50 published cases of selective deposition rightly (44%), where always saying “no selectivity” gets 25."], "members": [{"member": "AcOH [acetic acid]", "r²SCAN+rVV10": -0.6, "rev-vdW-DF2": -0.4, "optB88-vdW": -0.74}, {"member": "BuSH [butanethiol]", "r²SCAN+rVV10": -0.59, "rev-vdW-DF2": -0.55, "optB88-vdW": -0.81}, {"member": "Hacac [acetylacetone (enol)]", "r²SCAN+rVV10": -0.68, "rev-vdW-DF2": -0.59, "optB88-vdW": -0.89}, {"member": "Si(nPr)(OMe)₃ [trimethoxy(propyl)silane]", "r²SCAN+rVV10": -0.63, "rev-vdW-DF2": -0.48, "optB88-vdW": -0.85}, {"member": "SiMe₂(NMe₂)₂ [bis(dimethylamino)dimethylsilane]", "r²SCAN+rVV10": -0.83, "rev-vdW-DF2": -0.66, "optB88-vdW": -1.01}, {"member": "aniline", "r²SCAN+rVV10": -0.69, "rev-vdW-DF2": -0.64, "optB88-vdW": -0.91}, {"member": "hexyne [3-hexyne]", "r²SCAN+rVV10": -0.79, "rev-vdW-DF2": -0.72, "optB88-vdW": -1.03}, {"member": "pyridine", "r²SCAN+rVV10": -0.7, "rev-vdW-DF2": -0.59, "optB88-vdW": -0.88}]}, {"quantity": "the energy of the fastest reaction's top on the full layer, from the reactants, in eV"}, {"quantity": "the whole precursor's adsorption energy on the layer with one molecule missing, in eV", "methods_and_checks": ["Plane-wave PAW DFT on slabs in the DFT code. Learned potentials proposed the structures, r²SCAN+rVV10 converged them, and any other method is a single point on those. Energies have no zero-point terms. Each member has the fastest of its searched reactions, by transition-state theory at 250 °C and 10 Pa, so the sort can change along the series. A product can fall back until its by-product leaves, or until a further step uses it up, which is assumed to take a second. An H atom that splits off an arriving molecule on a metal is assumed not to return. The layer is one packing in a small periodic cell, on an ideal slab, and a missing molecule repeats in every cell. A real layer has a range of gaps, and boundaries and dirt, and can spread aside to make room. A co-reactant can also change it, as by hydrolysing a silane's remaining ligands. So these numbers don't say whether a real film grows. No barrier in a layer has been checked against a measurement. Forty cases on layers were searched again, from another seed and with twice the effort. In r²SCAN+rVV10, 76 bound states moved by 0.06 eV on average (5% of the binding), and three were lower by 0.2 to 0.9 eV. 126 reactions' tops moved by 0.15 eV (13% of their mean distance from the gas's level): 12 were lower by 0.2 to 1.3 eV, and 14 higher by 0.2 to 1.0. So the fastest rate at 250 °C moved over a hundredfold on 17 of 75 faces. Both searches share their potentials and their rules for sites, and can miss the same path. These are calculated steps on ideal slabs, and no forecast of whether or where a film grows, even where the methods agree. A rule that we built on such steps called 22 of 50 published cases of selective deposition rightly (44%), where always saying “no selectivity” gets 25."], "members": [{"member": "AcOH [acetic acid]", "r²SCAN+rVV10": -1.07, "rev-vdW-DF2": -0.84, "optB88-vdW": -1.29}, {"member": "BuSH [butanethiol]", "r²SCAN+rVV10": -0.72, "rev-vdW-DF2": -0.65, "optB88-vdW": -0.96}, {"member": "Hacac [acetylacetone (enol)]", "r²SCAN+rVV10": -0.74, "rev-vdW-DF2": -0.62, "optB88-vdW": -0.95}, {"member": "Si(nPr)(OMe)₃ [trimethoxy(propyl)silane]", "r²SCAN+rVV10": -0.99, "rev-vdW-DF2": -0.81, "optB88-vdW": -1.17}, {"member": "SiMe₂(NMe₂)₂ [bis(dimethylamino)dimethylsilane]", "r²SCAN+rVV10": -0.85, "rev-vdW-DF2": -0.65, "optB88-vdW": -0.97}, {"member": "aniline", "r²SCAN+rVV10": -0.82, "rev-vdW-DF2": -0.75, "optB88-vdW": -1.12}, {"member": "hexyne [3-hexyne]", "rev-vdW-DF2": -0.85, "optB88-vdW": -1.22}, {"member": "pyridine", "r²SCAN+rVV10": -0.67, "rev-vdW-DF2": -0.58, "optB88-vdW": -0.89}]}, {"quantity": "the energy of the fastest reaction's top on the layer with one molecule missing, from the reactants, in eV"}]}